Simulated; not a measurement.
{"formula": "BaAuSeF", "space_group": "Cmme", "property": "Bader charges", "method": {"name": "r²SCAN, with Bader's analysis of the density", "program": "our DFT code", "known_error": "In our tests on over 100 crystals, our DFT code's and VASP's mean charges of an element differed by 0.01 e in the median, and by about 0.3 e at most, in perchlorates, where our DFT code's match a calculation with all the electrons."}, "notes": ["A Bader charge is not an oxidation state: in a salt it's usually smaller, and in an alloy it also counts how the atoms share the space.", "Our own script averages the atoms' charges, and gives any maximum of the density on a bond between two like atoms of a non-metal or metalloid to those atoms.", "The values leave out spin–orbit coupling.", "The remaining notes are on the crystal's structure and ground state.", "In our tests on compounds of Rh, Ir, Pd, Pt or Au with oxygen or a halogen, the gap in r²SCAN was typically 30 to 50% narrower than HSE06's, which may itself be too wide.", "With spin–orbit coupling a gap in r²SCAN is usually too narrow, so it needn't be nearer the real one than the gap without."], "structure": {"cell": {"a": 6.34, "b": 6.42, "c": 9.298}, "sites": [["Ba", "4g", 0, 0.25, 0.3456], ["Au", "4c", 0, 0, 0], ["Se", "4g", 0, 0.25, 0.7991], ["F", "4b", 0.25, 0, 0.5]], "relaxed_in": "r²SCAN", "starting_structure": "a guess, made by putting other elements into another crystal's structure, and relaxing or resizing it with learned potentials"}, "values": {"mean_charges_e": {"Ba": 1.61, "Au": -0.05, "Se": -0.7, "F": -0.86}, "mean_basin_volumes_Å3": {"Ba": 24.8, "Au": 24.8, "Se": 30.0, "F": 15.0}}, "ground_state": {"method": "r²SCAN", "program": "our DFT code", "energy_above_hull_meV_per_atom": 0, "magnetic_order": "none"}, "run_times": {"this_property": ["Our DFT code, r²SCAN single point with Bader charges (8 atoms, 192 k-points): 12 s on 4 vCPUs (AMD EPYC)."]}}